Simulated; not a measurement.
{"material": "R-3m KTbS₂(10-14) on I-42m Cu₂ZnSiTe₄(001)", "family": "junctions of semiconductors and insulators", "design": {"substrate": "Cu2ZnSiTe4", "film": "KTbS2", "fit": 1}, "method": "One abrupt interface between two stoichiometric slabs in vacuum, at 0 K, with the film strained to the substrate. Indices are on the axes of each space group's standard setting. Each crystal was relaxed beforehand in r²SCAN+rVV10 in VASP. The learned potential PET-MAD ranked its faces and endings, and with D3 chose the arrangement, and but for magnetic metals and some other magnets set the film's thinning and inner displacements and each slab's far face, which DFT holds as they are. r²SCAN+rVV10 in our DFT code (PAW, 480 eV, dipole correction) relaxed up to 6 Å on each side of the interface, and the same atoms of each slab alone, for up to three pairs of endings. The values are those of the pair with the highest work of separation less the cost of its two cuts, which is the potential's less what the bare slabs gain in DFT. Band edges are those of the unstrained bulk crystals in HSE06, plus any spin–orbit shift from r²SCAN in VASP, lined up by the atoms' potentials in each slab's middle, and followed to the interface along any field there.", "check_against_measurements": {"summary": "The valence offsets were compared with published measurements on 103 pairs, whatever face was measured, and the conduction offsets on 40, many of them derived from measured gaps. They were 0.91 and 0.93 eV off (root mean square). Half of the valence offsets were within 0.38 eV, but 19 missed by over 1 eV, and the worst by 3.9 eV. Sorted afterwards, those with a face that is said to be made neutral by a partly filled plane, or with a warning of a field, did no better than predicting no change, and those with a gap of over 6 eV were about 1.2 eV off. The work and the dipole are unchecked. About a fifth of the library was added after this comparison: most of its magnets, ordered alloys and semimetals, every crystal of over 24 atoms, and those with Pr, Nd or a noble gas.", "properties": {"valence offset": {"bar": "missed, with a mean error in a change of 0.92 eV, against a bar of 0.35 and 1.76 for predicting no change", "least_change_taken_as_resolved": "0.95 eV"}, "conduction offset": {"bar": "missed, with a mean error in a change of 0.70 eV, against a bar of 0.35 and 1.42 for predicting no change", "least_change_taken_as_resolved": "0.95 eV"}}}, "warnings": ["The 4f electrons of Tb are held in the core, as for a trivalent atom, by pslibrary's PAW files with an added f projector that was set by agreement with VASP.", "Nothing tests how far the two crystals would react in time, or whether this interface could be grown. Other faces, endings or oxygen contents can give very different values."], "caution": "Some of these results are doubtful; see the notes after them.", "substrate": {"formula": "Cu2ZnSiTe4", "space_group": "I-42m", "lattice_lengths_A": [5.952, 5.952, 11.845], "face": "(001)", "cells_in_the_ending": 1, "outer_planes_before_relaxing": "Cu, Te₂ at 1.4 Å, ZnSi at 3.0 Å (the cut goes through a plane of Cu₂, and leaves it partly filled, with Cu)", "on_the_relaxed_bare_face": "each element's outermost atom lies at a depth of 0.0 Å for Cu, 0.2 Å for Te, 1.7 Å for Zn and 1.8 Å for Si", "hse06_gap_eV": 0.88, "r2scan_rvv10_gap_without_spin_orbit_coupling_eV": 0.5, "spin_orbit_coupling_included": true, "bare_ionisation_energy_eV": 4.72, "bare_electron_affinity_eV": 3.84}, "film": {"formula": "KTbS2", "space_group": "R-3m", "lattice_lengths_A": [4.038, 4.038, 21.829], "face": "(10-14)", "cells_in_the_ending": 1, "outer_planes_before_relaxing": "KTbS, S at 0.4 Å, KTbS at 3.1 Å", "on_the_relaxed_bare_face": "each element's outermost atom lies at a depth of 0.0 Å for K, 0.0 Å for S and 0.4 Å for Tb", "note": "The lattice lengths are the unstrained crystal's, and the bare levels the strained film's.", "hse06_gap_eV": 3.14, "r2scan_rvv10_gap_without_spin_orbit_coupling_eV": 2.6, "spin_orbit_coupling_included": true, "bare_ionisation_energy_eV": 5.41, "bare_electron_affinity_eV": 2.27}, "fit": "2 cells of KTbS₂(10-14) on 2 of Cu₂ZnSiTe₄(001), with [20-2-1] along [110], in 70.9 Å² and 120 atoms; the film is strained by +4.2% and −2.6% in the plane and +0.0% along its normal", "values": {"valence_offset_eV": -1.7, "conduction_offset_eV": 0.56, "work_of_separation_J_per_m2": 0.69, "shortest_distance_across_A": 2.25, "interface_dipole_eV": -1.01, "alignment": "straddling (type I), with the lower conduction edge in Cu₂ZnSiTe₄ and the higher valence edge in Cu₂ZnSiTe₄"}, "standard_errors": {}, "definitions": {"valence_offset_eV": "The film's valence edge less the substrate's.", "conduction_offset_eV": "The film's conduction edge less the substrate's.", "work_of_separation_J_per_m2": "The energy to part the interface into two relaxed slabs, with the film still strained.", "shortest_distance_across_A": "The shortest distance between an atom of the substrate and one of the film.", "interface_dipole_eV": "How far joining raises the film's levels against the substrate's, from where a common vacuum level puts them."}, "search": ["the learned potential PET-MAD, with D3's dispersion, relaxed 32 placings, and has a work of separation of 0.70 J/m² for this one", "Cu₂ZnSiTe₄ ends, before relaxing and in one cell of its face, in Cu, Te₂ at 1.4 Å, ZnSi at 3.0 Å (the cut goes through a plane of Cu₂, and leaves it partly filled, with Cu)", "KTbS₂ ends, before relaxing and in one cell of its face, in KTbS, S at 0.4 Å, KTbS at 3.1 Å", "the potential has no spin, and was given Y in place of Tb"], "other_endings": [], "bonding": "shortest distance across 2.25 Å (S–Cu, the film's atom first); contacts within 1.17 times their covalent radii and 0.7 Å of both atoms' shortest: S–Cu 2.8 per nm² at 2.25–2.28 Å, Tb–Te 2.8 per nm² at 3.29 Å, K–Te 2.8 per nm² at 3.30–3.32 Å", "structure": {"cell_A": [[5.952, 5.952, 0.0], [-5.952, 5.952, 0.0], [0.0, 0.0, 56.0]], "symbols": "Cu Te Te Zn Si Te Te Cu Cu Te Te Zn Si Te Te Cu Cu Te Te Zn Si Te Te Cu Cu Te Te Zn Si Te Te Cu Cu Te Te Zn Si Te Te Cu Cu Te Te Zn Si Te Te Cu Cu Te Te Zn Si Te Te Cu Cu Te Te Zn Si Te Te Cu S K Tb S S K Tb S S K Tb S S K Tb S S K Tb S S K Tb S S K Tb S S K Tb S S K Tb S S K Tb S S K Tb S S K Tb S S K Tb S S K Tb S", "substrate_atoms": 64, "positions_from_the_learned_potential_A": [[2.96, 5.99, 7.0], [1.22, 4.36, 7.14], [-1.2, 7.56, 7.14], [-2.98, 8.92, 8.64], [5.95, 5.95, 8.71], [4.49, 4.51, 10.24], [-4.49, 7.39, 10.24], [-0.0, 8.93, 11.67], [2.98, 5.95, 11.67], [-1.54, 7.49, 13.09], [1.54, 4.42, 13.09], [5.95, 5.95, 14.63], [2.98, 2.98, 14.63], [1.54, 1.54, 16.17], [4.42, 4.42, 16.17], [2.98, 5.95, 17.59], [-0.0, 8.93, 17.59], [1.44, 4.51, 19.02], [-1.44, 7.39, 19.02], [2.98, 2.98, 20.55], [5.95, 5.95, 20.55], [4.51, 4.51, 22.09], [1.44, 1.44, 22.09], [-0.0, 8.93, 23.51], [2.98, 5.95, 23.51], [-1.54, 7.5, 24.96], [1.55, 4.41, 24.95], [-5.94, 5.96, 26.47], [2.95, 2.96, 26.51], [-4.32, 7.36, 28.0], [4.32, 4.55, 28.01], [-0.53, 2.33, 29.02], [-2.99, 5.99, 7.0], [1.22, 10.31, 7.14], [-1.2, 1.61, 7.14], [2.97, 8.92, 8.64], [-0.0, 5.95, 8.71], [-1.46, 4.51, 10.24], [1.46, 7.39, 10.24], [-0.0, 2.98, 11.67], [-2.98, 5.95, 11.67], [4.42, 7.49, 13.09], [1.54, 10.37, 13.09], [-0.0, 5.95, 14.63], [2.98, 8.93, 14.63], [1.54, 7.49, 16.17], [-1.54, 4.42, 16.17], [-2.98, 5.95, 17.59], [-0.0, 2.98, 17.59], [1.44, 10.46, 19.02], [4.51, 7.39, 19.02], [2.98, 8.93, 20.55], [-0.0, 5.95, 20.55], [-1.44, 4.51, 22.09], [1.44, 7.39, 22.09], [-0.0, 2.98, 23.51], [-2.98, 5.95, 23.51], [4.42, 7.48, 24.93], [1.52, 10.36, 24.93], [-0.03, 5.91, 26.47], [2.97, 8.92, 26.46], [1.56, 7.44, 27.99], [-1.59, 4.4, 27.94], [0.43, 9.45, 29.1], [0.19, 3.2, 49.0], [2.93, 8.92, 48.99], [-0.12, 5.88, 48.61], [2.7, 5.72, 48.63], [2.94, 2.98, 45.99], [-0.24, 2.77, 45.9], [2.78, 5.79, 45.9], [2.56, 8.55, 45.71], [2.74, 5.75, 43.14], [-0.43, 5.57, 42.95], [2.55, 8.54, 42.95], [-0.62, 2.41, 42.76], [5.53, 5.57, 40.2], [2.36, 5.38, 40.01], [-0.61, 2.4, 40.01], [-0.81, 5.2, 39.82], [-0.61, 2.4, 37.25], [2.17, 8.17, 37.06], [-0.8, 5.19, 37.06], [1.98, 5.01, 36.87], [2.17, 2.2, 34.33], [-0.99, 2.02, 34.1], [1.96, 4.99, 34.13], [1.8, 7.79, 33.95], [1.93, 4.99, 31.42], [-1.26, 4.84, 31.21], [1.8, 7.73, 31.25], [-1.38, 1.58, 30.94], [-2.79, 6.18, 49.0], [5.9, 5.94, 48.99], [2.86, 2.9, 48.61], [-0.27, 8.7, 48.63], [-0.03, 5.96, 45.99], [-3.22, 5.75, 45.9], [-0.2, 8.77, 45.9], [5.54, 5.58, 45.71], [-0.23, 8.73, 43.14], [2.55, 2.59, 42.95], [5.53, 5.57, 42.95], [-3.59, 5.39, 42.76], [2.55, 8.54, 40.2], [-0.61, 8.36, 40.01], [-3.59, 5.38, 40.01], [2.17, 2.22, 39.82], [-3.59, 5.38, 37.25], [5.15, 5.19, 37.06], [2.17, 2.22, 37.06], [-1.0, 7.98, 36.87], [-0.82, 5.19, 34.32], [-3.99, 4.99, 34.09], [-1.0, 7.96, 34.12], [4.75, 4.81, 33.95], [-0.99, 7.95, 31.4], [-4.12, 7.74, 31.27], [4.68, 4.78, 31.26], [1.44, 10.46, 30.87]], "relaxed_positions_A": [[2.96, 5.99, 7.0], [1.22, 4.36, 7.14], [-1.2, 7.56, 7.14], [-2.98, 8.92, 8.64], [5.95, 5.95, 8.71], [4.49, 4.51, 10.24], [-4.49, 7.39, 10.24], [0.0, 8.93, 11.67], [2.98, 5.95, 11.67], [-1.54, 7.49, 13.09], [1.54, 4.42, 13.09], [5.95, 5.95, 14.63], [2.98, 2.98, 14.63], [1.54, 1.54, 16.17], [4.42, 4.42, 16.17], [2.98, 5.95, 17.59], [0.0, 8.93, 17.59], [1.44, 4.51, 19.02], [-1.44, 7.39, 19.02], [2.98, 2.98, 20.55], [5.95, 5.95, 20.55], [4.51, 4.51, 22.09], [1.44, 1.44, 22.09], [0.0, 8.93, 23.51], [2.98, 5.95, 23.51], [-1.54, 7.5, 24.94], [1.55, 4.41, 24.94], [-5.95, 5.96, 26.46], [2.95, 2.96, 26.51], [-4.32, 7.35, 28.01], [4.32, 4.55, 28.02], [-0.52, 2.33, 29.0], [-2.99, 5.99, 7.0], [1.22, 10.31, 7.14], [-1.2, 1.61, 7.14], [2.97, 8.92, 8.64], [-0.0, 5.95, 8.71], [-1.46, 4.51, 10.24], [1.46, 7.39, 10.24], [0.0, 2.98, 11.67], [-2.98, 5.95, 11.67], [4.42, 7.49, 13.09], [1.54, 10.37, 13.09], [0.0, 5.95, 14.63], [2.98, 8.93, 14.63], [1.54, 7.49, 16.17], [-1.54, 4.42, 16.17], [-2.98, 5.95, 17.59], [0.0, 2.98, 17.59], [1.44, 10.46, 19.02], [4.51, 7.39, 19.02], [2.98, 8.93, 20.55], [0.0, 5.95, 20.55], [-1.44, 4.51, 22.09], [1.44, 7.39, 22.09], [0.0, 2.98, 23.51], [-2.98, 5.95, 23.51], [4.42, 7.48, 24.92], [1.52, 10.36, 24.92], [-0.03, 5.91, 26.46], [2.97, 8.92, 26.46], [1.55, 7.45, 28.0], [-1.59, 4.41, 27.96], [0.43, 9.46, 29.1], [0.2, 3.21, 49.03], [2.93, 8.93, 49.02], [-0.11, 5.88, 48.64], [2.71, 5.72, 48.66], [2.95, 2.99, 46.02], [-0.24, 2.78, 45.93], [2.79, 5.8, 45.93], [2.57, 8.56, 45.74], [2.75, 5.76, 43.17], [-0.42, 5.57, 42.98], [2.56, 8.55, 42.98], [-0.61, 2.41, 42.79], [5.54, 5.57, 40.23], [2.37, 5.39, 40.04], [-0.61, 2.41, 40.04], [-0.8, 5.2, 39.85], [-0.6, 2.41, 37.28], [2.18, 8.17, 37.09], [-0.79, 5.2, 37.09], [1.99, 5.01, 36.9], [2.17, 2.2, 34.34], [-0.98, 2.03, 34.13], [1.96, 4.99, 34.15], [1.81, 7.79, 33.97], [1.94, 4.99, 31.43], [-1.24, 4.84, 31.23], [1.81, 7.75, 31.26], [-1.37, 1.6, 30.95], [-2.78, 6.18, 49.03], [5.91, 5.95, 49.02], [2.87, 2.9, 48.64], [-0.26, 8.7, 48.66], [-0.03, 5.96, 46.02], [-3.21, 5.75, 45.93], [-0.19, 8.77, 45.93], [5.54, 5.58, 45.74], [-0.23, 8.73, 43.17], [2.56, 2.6, 42.98], [5.53, 5.57, 42.98], [-3.59, 5.39, 42.79], [2.56, 8.55, 40.23], [-0.61, 8.36, 40.04], [-3.58, 5.38, 40.04], [2.18, 2.22, 39.85], [-3.58, 5.38, 37.28], [5.16, 5.2, 37.09], [2.18, 2.22, 37.09], [-0.99, 7.99, 36.9], [-0.82, 5.19, 34.34], [-3.99, 4.99, 34.11], [-1.0, 7.97, 34.14], [4.76, 4.81, 33.97], [-0.99, 7.95, 31.41], [-4.11, 7.75, 31.28], [4.7, 4.8, 31.28], [1.45, 10.46, 30.88]], "largest_force_eV_per_A": 0.013}, "notes_on_the_results": {"known_limit": "Where our DFT code holds a lanthanide's 4f shell in the core, it uses pslibrary's PAW files with an added f projector. That projector was set by agreement with VASP, so a repeat in VASP isn't wholly independent. Our DFT code often warns that a k-mesh, which is shifted off Γ, lacks the crystal's symmetry. For 107 bulk crystals with that warning, the HSE06 gaps were within 0.1 eV of VASP's. Its effect on the slabs is untested. ", "warnings": ["Cu₂ZnSiTe₄'s bare levels, and so the dipole, are those of its partly filled plane, and may be far from a real surface's. So may the line-up, where the crystals hardly bond.", "Alone, the slab of Cu₂ZnSiTe₄ has rearranged, moving an atom of Cu by 1.2 Å. Its bare levels are that slab's, and the work is measured against it."]}, "run_times": ["structure search with the learned potential PET-MAD and D3 (120 atoms): 126 s on 16 vCPUs (AMD EPYC).", "r²SCAN+rVV10 potentials and edges of a bulk crystal in our DFT code, 2 runs (4 to 8 atoms): 4 to 8 s each on 16 vCPUs (AMD EPYC).", "HSE06 band edges of a bulk crystal in our DFT code (8 atoms): 17 s on 16 vCPUs (AMD EPYC).", "HSE06 band edges of a bulk crystal in our DFT code (4 atoms): 38 s on 16 vCPUs (Intel Xeon).", "r²SCAN+rVV10 relaxation of a slab in our DFT code, 3 runs (56 to 120 atoms): 46 to 366 s each on 16 vCPUs (Intel Xeon).", "r²SCAN+rVV10 single point of a slab in our DFT code, 3 runs (56 to 120 atoms): 83 to 445 s each on 16 vCPUs (Intel Xeon)."]}